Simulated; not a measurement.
{"what": "One O atom of 25 eV hits a rearranged form of amorphous Si₃N₄ with NH₂ and NH, along the normal, as an ion from a plasma would", "aimed_at": "point 1 of an evenly scattered sequence", "series": "Other records change one of the energy, the projectile, the angle, the aim and the surface.", "method": "Born–Oppenheimer dynamics on r²SCAN forces from plane-wave PAW DFT in VASP, at a cutoff of 400 eV, with the PAW files Si_GW, N_GW_new, H_GW and O_GW_new, the Γ point, Gaussian smearing of 0.08 eV and no dipole correction. Our script moved the atoms by velocity Verlet, with a varying time step. The slab was relaxed in r²SCAN, to forces of 0.04 eV/Å, and starts at rest, with no thermal or zero-point motion. The O arrives as a neutral atom with 25 eV far from the surface, and stands for an ion that has been neutralised on its way in. It starts spin-polarised, and the total spin is free to change. A lower spin is tried as it nears an atom, and is taken once it's the lower state, with the difference going into the projectile's motion. The atoms at the slab's back are on weak springs, with friction and a mass of at least 16 daltons, so that they take up the shock as a deep solid would. Atoms over 6.1 Å to the side of the first contact have a weaker friction, which takes up what would have spread sideways, unless the projectile has touched them or they're off their sites. Spin-polarised states are tried as atoms come loose. They're also tried every 70 steps while a bond is broken. From 196 fs on, up to 32 more trials come every four steps while a recoil of B, C, N, O, S, Se, Mo or W that has been torn from its bonds has no moment, or has come back with a high spin (when a lower one is tried), and up to 20 of them every ten steps while a bond is broken and there's no spin. A torn recoil counts as loose. If a trial's state is lower, and the atom or group that gains the moment is loose, that gets the difference back as motion, having been pulled back by too high a state. Otherwise the difference is lost. Whatever comes clear of the slab is taken out of the cell, and its energy is corrected for the rest of its way by calculating it and the slab apart. The run ends 60 fs after the last atom had 1 eV or was on its way out, or at a limit of time or steps. It goes on for up to 510 fs after the hardest collision while a halogen, or a projectile heavier than He, is driven in and most of the energy is potential, since it may then rebound. If a bond has changed, an atom other than H is over 2 Å from its place, or the slab has gained or lost an atom, it's then relaxed with its back held, which is a sudden quench.", "surface": "The slab was cut from a glass that learned NEP potentials quenched from the melt, and that r²SCAN+rVV10 relaxed to zero stress. Its lower part is held, and the cut bonds there are capped with H. The learned PET-MAD-S 1.6 annealed both the glass and the slab's top, and r²SCAN+rVV10 then chose among several forms. This is one patch of 1.2 nm² of one glass, whose sites differ from each other and from other patches'. Its top has tetrahedra that share an edge, which may be unusually reactive. All that, and any count in its name, describes the surface as it was first made. A further search with nothing added, on learned potentials and then in DFT, found a rearranged form, which is the start here. Its energy against the first, in eV a cell, is -0.89 in r²SCAN+rVV10, -1.07 in RPBE and -0.80 in rev-vdW-DF2. Back bonds broken: 3 Si–N. New ones: 2 Si–N. It has 2 more NH and 1 fewer NH₂. Pairs of tetrahedra that share an edge, which may be unusually reactive: 6, against 5 at first. A real surface needn't have this form. For this impact it was repeated sideways, to 2 times the area. The cell is Si₆₂N₉₂H₅₆, over 233 Å², and 10.2 Å thick. Here only 54 atoms count as its back, and the rest are free.", "known_errors": "This is one trajectory, and no yield or mean. The first collision changes smoothly with the aim and the energy, but what leaves and what damage stays can change wholly with a shift of a few tenths of an Å, as a real surface's vibrations would bring. The surface is undamaged, where one under a plasma is soon disordered. The electrons stay in their ground state, so an ion's neutralisation energy and any heating of the electrons are left out. Along the part of its path that lies no more than 1 Å outside the slab, Lindhard and Scharff's formula puts the projectile's loss to them at 2.6 eV (10% of its energy), which is only a rough guide for so slow an atom, and ignores the slab's gap, which should lessen it. A real atom needs spin–orbit coupling to change its total spin, and so may well keep it through a collision in which this one loses it. The usual cells' sizes and frictions were tested with the learned potential NEP89 and a ZBL repulsion, on 780 impacts of Ar at 25 to 75 eV on 13 surfaces, against cells of about 800 to 1,500 atoms, which for the amorphous ones were wider but no deeper. The projectile's fate was the same in 97%, and the energy that it kept differed by a mean 0.4% of the impact's. Where either cell lost an atom off its top, both lost as many in about 70%. The counts of broken bonds differed by 28% of their mean. This sort of impact hasn't been checked against measurements.", "depths": "Depths count down from the host's top, which is the highest atom of its own elements in the slab at rest, outside any loose molecule, and are negative above that. Bonds are judged by distance.", "first_atoms_near_the_line_of_flight_in_r²SCAN": [{"atom": "N", "depth_Å": 4.2, "off_the_line_by_Å": 1.12, "bonded_to": "3 Si", "its_shortest_bond_Å": 1.69, "Bader_charge_e": -2.3}, {"atom": "Si", "depth_Å": 5.21, "off_the_line_by_Å": 0.41, "bonded_to": "4 N", "its_shortest_bond_Å": 1.74, "Bader_charge_e": 3.04}, {"atom": "N", "depth_Å": 4.34, "off_the_line_by_Å": 1.95, "bonded_to": "3 Si", "its_shortest_bond_Å": 1.72, "Bader_charge_e": -2.29}, {"atom": "N", "depth_Å": 5.55, "off_the_line_by_Å": 1.71, "bonded_to": "3 Si", "its_shortest_bond_Å": 1.75, "Bader_charge_e": -2.29}], "outcome_in_r²SCAN": "The O stays, and once relaxed lies 4.0 Å beneath the host's top, bonded to 1 Si and 1 N (1.45 to 1.83 Å). Nothing leaves within 273 fs. Once relaxed, atoms of the slab that have moved by over 1 Å: none. The furthest move is 0.57 Å. Bonds between its remaining atoms that are broken: 1 Si–N. New ones: none.", "the_trajectory_in_r²SCAN": {"fs": 273, "steps": 306, "the_projectile's_greatest_depth_Å": 4.83, "its_closest_approaches_Å": {"H": 1.5, "N": 1.2, "Si": 1.15}, "falls_to_a_lower_electronic_state": ["0.11 eV at 21 fs, to a lower spin, of which 0.11 went back into motion", "0.02 eV at 41 fs"], "greatest_kinetic_energy_of_one_of_the_slab's_atoms_eV": {"Si": {"in_the_trajectory": 12.55, "from_a_head-on_collision_of_two_free_atoms": 23.12}, "N": {"in_the_trajectory": 2.53, "from_a_head-on_collision_of_two_free_atoms": 24.89}, "H": {"in_the_trajectory": 1.17, "from_a_head-on_collision_of_two_free_atoms": 5.58}}, "where_the_energy_is_at_the_end_eV": {"the_motion_of_all_that_left": 0.0, "the_motion_of_all_that_stayed": 6.03, "potential_energy": 5.74, "taken_up_by_friction": 13.49, "lost_in_changes_of_electronic_state": 0.02, "lost_by_the_total's_error": -0.29}, "some_steps": {"columns": ["fs", "the projectile's depth, Å", "its kinetic energy, eV", "its nearest atom, Å", "the slab's kinetic energy, eV", "the potential energy, eV"], "rows": [[0.5, -0.89, 25.08, "H 2.87", 0.0, -0.08], [4.1, -0.26, 25.13, "H 2.49", 0.0, -0.13], [7.8, 0.37, 25.18, "H 2.21", 0.0, -0.19], [11.4, 1.0, 25.22, "H 2.11", 0.01, -0.22], [15.0, 1.63, 25.25, "H 2.20", 0.02, -0.26], [18.6, 2.26, 25.39, "N 2.25", 0.03, -0.42], [22.2, 2.89, 25.79, "N 1.74", 0.12, -0.91], [25.7, 3.52, 25.13, "N 1.32", 0.28, -0.4], [31.1, 4.28, 7.2, "Si 1.15", 6.45, 11.46], [37.0, 4.39, 7.05, "N 1.70", 13.03, 5.01], [65.2, 4.81, 3.1, "N 1.52", 7.29, 12.64], [123.9, 4.61, 0.4, "N 1.39", 8.5, 9.73], [245.6, 4.13, 0.23, "N 1.43", 6.25, 6.48]]}}, "the_hardest_collision": {"about": "The step with the greatest force on the projectile, before anything had left. Its potential energy counts from the slab at rest and the projectile far away, and is a single point in each method on r²SCAN's structures.", "fs": 31.1, "depth_Å": 4.28, "nearest_atom": "Si", "distance_Å": 1.15, "r²SCAN_force_eV_per_Å": 68.4, "the_projectile's_kinetic_energy_eV": 7.2, "potential_energy_eV": {"r²SCAN": 11.46, "r²SCAN+rVV10": 11.35, "PBEsol": 10.74, "RPBE": 12.3}, "the_methods'_spread": "1.56 eV, which is 6% of the impact's energy"}, "afterwards": {"about": "The slab was relaxed in r²SCAN to forces of 0.06 eV/Å, which can leave a few tenths of an eV of strain. The lasting energy is that of this slab over the untouched slab's and the free projectile's. The other methods' are single points on r²SCAN's structures.", "lasting_energy_eV (negative is downhill)": {"r²SCAN": -1.55, "r²SCAN+rVV10": -1.69, "PBEsol": -2.46, "RPBE": -1.38}, "methods_on_its_sign": "they agree", "the_projectile's_place": "-0.18 -2.83 -4.01"}, "starting_structure": {"about": "36 atoms at and beneath the first contact, relaxed in r²SCAN. All places are in Cartesian Å, with x and y from the aim, and z from the host's top. The line of flight crosses x = y = 0 at z = 2.73.", "cell": [[-10.136, 10.854, 0.0], [-11.321, -10.854, 0.0], [0.0, 0.0, 24.2]], "r²SCAN_gap_on_these_k-points_eV": 4.22, "atoms": ["H 2.81 3.44 0.73", "H -4.10 -1.17 -0.88", "H 0.13 2.11 -1.05", "H 3.26 -2.44 -1.13", "H 2.00 -3.48 -1.36", "N 1.08 2.17 -1.40", "N -4.95 -1.18 -1.43", "Si 2.14 3.57 -1.51", "N 2.59 -2.79 -1.81", "H 0.64 -5.15 -2.11", "H 2.24 -0.89 -2.41", "H -0.08 3.54 -2.60", "N 3.00 2.65 -2.66", "N -1.04 3.28 -2.77", "Si 1.78 1.47 -2.84", "N 2.47 -0.06 -2.98", "H -0.92 -2.07 -3.08", "Si 3.33 -3.29 -3.30", "N -3.11 1.97 -3.31", "N 4.36 -1.90 -3.72", "Si -2.58 -3.54 -3.79", "Si -1.45 1.96 -3.83", "N -1.50 -2.26 -3.88", "Si 3.82 -0.27 -4.04", "N -3.81 -0.68 -4.13", "N -1.09 0.29 -4.20", "N 1.95 -3.86 -4.32", "N 0.97 1.69 -4.34", "Si -4.18 1.04 -4.34", "Si -2.19 -0.91 -4.63", "Si 0.33 0.25 -5.21", "Si 0.52 3.04 -5.36", "N -1.15 2.70 -5.42", "N 1.17 -1.24 -5.55", "Si 1.42 -2.96 -5.74", "N 0.00 0.63 -6.90"]}, "run_times": ["r²SCAN relaxation in VASP (210 atoms): 3,428 s on 32 vCPUs (Intel Xeon).", "single points of a free atom or molecule in VASP, in several spin states (r²SCAN) (1 atoms): 85 s on 16 vCPUs (AMD EPYC).", "a leg of a r²SCAN trajectory in VASP, 9 runs (211 atoms): 5,871 to 8,061 s each on 32 vCPUs (AMD EPYC, Intel Xeon).", "r²SCAN relaxation in VASP, after an impact, 2 runs (211 atoms): 1,543 to 5,048 s each on 32 vCPUs (Intel Xeon).", "single points in VASP (r²SCAN, r²SCAN+rVV10, PBEsol, RPBE), 3 runs (210 to 211 atoms): 425 to 553 s each on 32 vCPUs (Intel Xeon).", "single points of a free atom or molecule in VASP, in several spin states (r²SCAN, r²SCAN+rVV10, PBEsol, RPBE) (1 atoms): 234 s on 16 vCPUs (AMD EPYC).", "r²SCAN single point in VASP, with Bader's charges by critic2 (210 atoms): 296 s on 32 vCPUs (AMD EPYC)."]}